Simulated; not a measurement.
{"series": "Pairs of a vacancy of C with a defect on a site of Si in 4H-SiC, at the charge -1", "what_changes": "the partner", "about": "These values are gathered from the members' own records, and the series may have further members that aren't given here. A pair of members is compared in the methods that have both. The methods disagree on it if two put it in opposite orders, each by more than any stated margin, and it's otherwise too close to tell if one is within that margin. Signs are counted likewise. A percentage is null where the mean size is within the margin. Agreement between methods doesn't show that they're right.", "quantities": [{"quantity": "the relaxation volume with the Fermi level tied to the valence band's edge, in Å³", "methods_and_checks": ["Plane-wave PAW DFT, from supercells' stresses, with each method on its own lattice. Against measurements, and as a share of their mean size, HSE06 missed the volumes of 12 dopants in Si, Ge, GaAs and diamond by 20% on average, the pressure shifts of 16 levels in Si, Ge, GaAs and InP by 19%, and the traceless dipoles of 6 defects in Si and diamond by 26%, with every clear sign right. Most of those levels' shifts are largely the band's own. No other host was checked, and so no oxide or nitride."], "members": [{"member": "Al on a site of Si", "HSE06": 0.8, "DD-r²SCAN": 1.1, "r²SCAN": 1.0}, {"member": "As on a site of Si", "HSE06": 1.1, "DD-r²SCAN": 1.3, "r²SCAN": 1.4}, {"member": "B on a site of Si", "HSE06": -6.7, "DD-r²SCAN": -6.3, "r²SCAN": -6.4}, {"member": "Ga on a site of Si", "HSE06": 1.5, "DD-r²SCAN": 1.6, "r²SCAN": 1.5}, {"member": "Mg on a site of Si", "HSE06": 4.4, "DD-r²SCAN": 4.5, "r²SCAN": 4.5}, {"member": "P on a site of Si", "HSE06": -2.3, "DD-r²SCAN": -2.0, "r²SCAN": -2.0}, {"member": "Sc on a site of Si", "HSE06": 4.7, "DD-r²SCAN": 5.0, "r²SCAN": 4.9}, {"member": "a vacancy of Si", "HSE06": -0.5, "DD-r²SCAN": -0.3, "r²SCAN": -0.3}, {"member": "vanadium on a site of Si", "HSE06": -1.3, "r²SCAN": -1.1, "HSEsol": -1.8}], "agreement": {"margin": 0.7, "all methods": {"on_each_member's_sign": {"agree": 8, "disagree": 0, "too_close_to_tell": 1}, "on_each_pair's_order": {"agree": 32, "disagree": 0, "too_close_to_tell": 4}}, "r²SCAN against HSE06": {"on_each_member's_sign": {"agree": 8, "disagree": 0, "too_close_to_tell": 1}, "on_each_pair's_order": {"agree": 32, "disagree": 0, "too_close_to_tell": 4}, "mean_difference": 0.2, "mean_absolute_difference_as_percent_of_the_mean_size": 7.7, "mean_absolute_difference_in_changes_between_members_as_percent_of_their_mean_size": 2.7}, "DD-r²SCAN against HSE06": {"on_each_member's_sign": {"agree": 7, "disagree": 0, "too_close_to_tell": 1}, "on_each_pair's_order": {"agree": 24, "disagree": 0, "too_close_to_tell": 4}, "mean_difference": 0.237, "mean_absolute_difference_as_percent_of_the_mean_size": 8.6, "mean_absolute_difference_in_changes_between_members_as_percent_of_their_mean_size": 2.9}}}]}